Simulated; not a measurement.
{"formula": "Pb3Si2B6O16", "space_group": "P-1", "property": "band gap", "method": {"name": "HSE06, without phonons or spin–orbit coupling, but for the values that name the coupling", "program": "dft", "known_error": "In our tests on 56 compounds of Tl, Pb or Bi, HSE06 without spin–orbit coupling missed the measured gap by 0.5 eV on average, and was usually too wide."}, "notes": ["The change that spin–orbit coupling makes to the gap is from HSE06 made self-consistent with it.", "In our tests on 16 gaps under 4 eV, HSE06 with the coupling was 0.2 eV narrower than measured on average, and it can be 1 eV narrower in an ionic crystal.", "Coordinates of k are in the reciprocal axes of the conventional cell."], "values": {"band_gap_eV": 5.29, "gap_type": "direct", "valence_top_at": "zone-boundary point k = (0, 0.5, 0.5)", "conduction_bottom_at": "zone-boundary point k = (0, 0.5, 0.5)", "least_direct_gap_eV": 5.29, "band_gap_with_spin_orbit_eV": 4.79, "least_direct_gap_with_spin_orbit_eV": 4.79}, "structure": {"cell": {"a": 4.968, "b": 7.397, "c": 8.394, "alpha": 77.52, "beta": 77.97, "gamma": 88.74}, "sites": [["Pb", "1a", 0, 0, 0], ["Pb", "2i", 0.0804, 0.582, 0.7551], ["Si", "2i", 0.2851, 0.1853, 0.5566], ["B", "2i", 0.2835, 0.7483, 0.3035], ["B", "2i", 0.4681, 0.0859, 0.2508], ["B", "2i", 0.4706, 0.3104, 0.9686], ["O", "2i", 0.0121, 0.2938, 0.6232], ["O", "2i", 0.1946, 0.3309, 0.9884], ["O", "2i", 0.2794, 0.1789, 0.3652], ["O", "2i", 0.2894, 0.9812, 0.678], ["O", "2i", 0.3351, 0.9373, 0.2056], ["O", "2i", 0.3549, 0.6192, 0.1849], ["O", "2i", 0.4074, 0.7774, 0.9033], ["O", "2i", 0.4417, 0.7047, 0.4341]], "relaxed_in": "r²SCAN", "starting_structure": "a guess, made by putting other elements into another crystal's structure, and relaxing or resizing it with learned potentials"}, "ground_state": {"method": "r²SCAN", "program": "dft", "energy_above_hull_meV_per_atom": 2, "band_gap_eV": 4.46, "band_gap_with_spin_orbit_eV": 3.95, "magnetic_order": "none"}, "run_times": {"this_property": ["HSE06 single point with band energies, 2 runs (27 atoms): 21 s (18 k-points, bands at 2 k-points) and 41 s (24 k-points, bands at 5 k-points) on 16 vCPUs (Intel Xeon).", "HSE06+SOC single point with band energies (27 atoms, 18 k-points, bands at 2 k-points): 2.5 min on 32 vCPUs (Intel Xeon).", "Together these used 95 vCPU-minutes."]}}